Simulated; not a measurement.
{"material": "P3₁21 GaAsO₄(01-12) on P3₁21 GeO₂(10-11)", "family": "junctions of semiconductors and insulators", "design": {"substrate": "GeO2 P3_121", "film": "GaAsO4", "fit": 1}, "method": "One abrupt interface between two stoichiometric slabs in vacuum, at 0 K, with the film strained to the substrate. Indices are on the axes of each space group's standard setting. Each crystal was relaxed beforehand in r²SCAN+rVV10 in VASP. The learned potential PET-MAD ranked its faces and endings, and with D3 chose the arrangement, and but for magnetic metals and some other magnets set the film's thinning and inner displacements and each slab's far face, which DFT holds as they are. r²SCAN+rVV10 in our DFT code (PAW, 480 eV, dipole correction) relaxed up to 6 Å on each side of the interface, and the same atoms of each slab alone, for up to three pairs of endings. The values are those of the pair with the highest work of separation less the cost of its two cuts, which is the potential's less what the bare slabs gain in DFT. That pair's bare substrate is then looked up in a table, made once beforehand, of the slabs that this library's calculations relaxed for the same cut of that face. The lowest in the same cell and on the same k-mesh is taken, unless one on another mesh, or in a smaller cell that tiles this one, is clearly lower. Any with more paired anions is passed over. The table's slab is run as it stands, in this cell and on this k-mesh, and here it's 0.21 J/m² lower than the search's own. So the work of separation, the substrate's bare levels and the dipole are that slab's. The field that carries the joined cell's band edges to the interface is still fitted with the search's own slab. That pair's bare film is then compared, by its shape, with a table, made once beforehand, of the substrates that this library's calculations relaxed for the same cut of its face. Here the most like of them lies clearly above the lowest in a cell that tiles this one, of those with no more paired anions. So the film is also started from that lowest slab, strained to fit, and relaxed and run in the same way as the search's. It ends 0.14 J/m² lower, so the work of separation, the film's bare levels and the dipole are that film's. The field that carries the film's band edges to the interface in the joined cell is still fitted with the search's own film. Band edges are those of the unstrained bulk crystals in HSE06, plus any spin–orbit shift, lined up by the atoms' potentials in each slab's middle, and followed to the interface along any field there. The spin–orbit shifts of GeO₂ and GaAsO₄ are from r²SCAN in VASP. A bare slab's levels follow its field only until a band edge reaches the Fermi level, but the dipole follows it all the way, as the joined cell's levels do.", "check_against_measurements": {"summary": "The valence offsets were compared with published measurements on 103 pairs, whatever face was measured, and the conduction offsets on 40, many of them derived from measured gaps. They were 0.91 and 0.93 eV off (root mean square). Half of the valence offsets were within 0.38 eV, but 19 missed by over 1 eV, and the worst by 3.9 eV. Sorted afterwards, those with a face that is said to be made neutral by a partly filled plane, or with a warning of a field, did no better than predicting no change, and those with a gap of over 6 eV were about 1.2 eV off. The work and the dipole are unchecked. About a fifth of the library was added after this comparison: most of its magnets, ordered alloys and semimetals, every crystal of over 24 atoms, and those with Pr, Nd or a noble gas.", "properties": {"valence offset": {"bar": "missed, with a mean error in a change of 0.92 eV, against a bar of 0.35 and 1.76 for predicting no change", "least_change_taken_as_resolved": "0.95 eV"}, "conduction offset": {"bar": "missed, with a mean error in a change of 0.70 eV, against a bar of 0.35 and 1.42 for predicting no change", "least_change_taken_as_resolved": "0.95 eV"}}}, "warnings": ["Nothing tests how far the two crystals would react in time, or whether this interface could be grown. Other faces, endings or oxygen contents can give very different values."], "caution": "Some of these results are doubtful; see the notes after them.", "substrate": {"formula": "GeO2", "space_group": "P3_121", "lattice_lengths_A": [4.927, 4.927, 5.651], "face": "(10-11)", "cells_in_the_ending": 1, "outer_planes_before_relaxing": "O, GeO at 0.9 Å, GeO₂ at 1.3 Å, GeO at 1.8 Å", "on_the_relaxed_bare_face": "each element's outermost atom lies at a depth of 0.0 Å for O and 1.1 Å for Ge", "hse06_gap_eV": 5.43, "r2scan_rvv10_gap_without_spin_orbit_coupling_eV": 4.14, "spin_orbit_coupling_included": true, "bare_ionisation_energy_eV": 9.5, "bare_electron_affinity_eV": 4.06}, "film": {"formula": "GaAsO4", "space_group": "P3_121", "lattice_lengths_A": [4.926, 4.926, 11.423], "face": "(01-12)", "cells_in_the_ending": 1, "outer_planes_before_relaxing": "O, O at 0.7 Å, GaAsO₂ at 1.5 Å, GaAsO₄ at 2.0 Å", "on_the_relaxed_bare_face": "each element's outermost atom lies at a depth of 0.0 Å for O, 1.1 Å for As and 1.2 Å for Ga", "note": "The lattice lengths are the unstrained crystal's, and the bare levels the strained film's.", "hse06_gap_eV": 5.31, "r2scan_rvv10_gap_without_spin_orbit_coupling_eV": 4.0, "spin_orbit_coupling_included": true, "bare_ionisation_energy_eV": 9.48, "bare_electron_affinity_eV": 4.17}, "fit": "1 cell of GaAsO₄(01-12) on 2 of GeO₂(10-11), with [2-1-10] along [1-210], in 69.8 Å² and 216 atoms; the film is strained by +0.0% and −0.7% in the plane and +1.0% along its normal", "values": {"valence_offset_eV": 0.09, "conduction_offset_eV": -0.03, "work_of_separation_J_per_m2": 1.61, "shortest_distance_across_A": 1.78, "interface_dipole_eV": 0.03, "alignment": "between types I and II, as the two conduction edges are nearly level"}, "standard_errors": {}, "definitions": {"valence_offset_eV": "The film's valence edge less the substrate's.", "conduction_offset_eV": "The film's conduction edge less the substrate's.", "work_of_separation_J_per_m2": "The energy to part the interface into two relaxed slabs, with the film still strained.", "shortest_distance_across_A": "The shortest distance between an atom of the substrate and one of the film.", "interface_dipole_eV": "How far joining raises the film's levels against the substrate's, from where a common vacuum level puts them."}, "search": ["the learned potential PET-MAD, with D3's dispersion, relaxed 32 placings, and has a work of separation of 1.87 J/m² for this one, against its own bare slabs", "GeO₂ ends, before relaxing and in one cell of its face, in O, GeO at 0.9 Å, GeO₂ at 1.3 Å, GeO at 1.8 Å", "GaAsO₄ ends, before relaxing and in one cell of its face, in O, O at 0.7 Å, GaAsO₂ at 1.5 Å, GaAsO₄ at 2.0 Å", "GaAsO₄ is chiral, and the search may have laid it in either hand"], "other_endings": [], "bonding": "shortest distance across 1.78 Å (O–Ge, the film's atom first); contacts within 1.17 times their covalent radii and 0.7 Å of both atoms' shortest: O–Ge 2.9 per nm² at 1.78–1.79 Å, Ga–O 2.9 per nm² at 1.79–1.80 Å", "structure": {"cell_A": [[4.927, 0.0, 0.0], [0.0, 14.162, 0.0], [0.0, 0.0, 53.76]], "symbols": "O O Ge O Ge O Ge O O O O Ge O Ge O Ge O O O O Ge O Ge O Ge O O O O Ge O Ge O Ge O O O O Ge O Ge O Ge O O O O Ge O Ge O Ge O O O O Ge O Ge O Ge O O O O Ge O Ge O Ge O O O O Ge O Ge O Ge O O O O Ge O Ge O Ge O O O O Ge O Ge O Ge O O O O Ge O Ge O Ge O O O O O O Ga As O O Ga As O O As Ga O O O O O O O O Ga As O O Ga As O O As Ga O O O O O O O O Ga As O O Ga As O O As Ga O O O O O O O O Ga As O O Ga As O O As Ga O O O O O O O O Ga As O O Ga As O O As Ga O O O O O O O O Ga As O O Ga As O O As Ga O O O O", "substrate_atoms": 108, "positions_from_the_learned_potential_A": [[1.52, 1.93, 6.74], [4.48, 4.03, 7.44], [3.96, 14.14, 8.83], [2.32, 5.78, 8.03], [0.6, 2.66, 7.89], [4.75, 6.81, 8.58], [3.93, 5.26, 8.48], [4.39, 1.62, 8.89], [1.4, 3.35, 9.37], [3.9, 4.8, 10.19], [1.8, 6.72, 10.79], [1.16, 2.75, 10.96], [2.0, 1.22, 11.26], [2.81, 5.28, 11.43], [4.5, 2.46, 11.65], [3.62, 1.0, 11.85], [1.73, 4.05, 12.0], [3.76, 5.78, 12.78], [3.76, 0.46, 13.49], [1.73, 2.19, 14.28], [3.56, 5.3, 14.46], [4.37, 3.77, 14.75], [2.73, 0.87, 14.84], [1.91, 5.05, 14.94], [1.1, 3.52, 15.23], [4.19, 6.62, 15.4], [3.76, 1.27, 16.19], [1.3, 3.04, 16.9], [4.19, 4.77, 17.69], [3.56, 0.79, 17.86], [1.91, 6.34, 18.15], [0.26, 3.44, 18.25], [1.91, 0.54, 18.34], [3.56, 6.09, 18.63], [4.19, 2.12, 18.81], [1.3, 3.85, 19.59], [3.76, 5.61, 20.3], [4.22, 0.26, 21.14], [1.13, 3.36, 21.27], [1.95, 1.84, 21.58], [2.75, 6.02, 21.67], [4.41, 3.1, 21.77], [3.6, 1.59, 22.08], [1.76, 4.69, 22.21], [3.8, 6.41, 22.99], [3.76, 1.1, 23.76], [1.76, 2.85, 24.5], [3.62, 5.95, 24.67], [4.42, 4.42, 25.0], [2.69, 1.51, 25.07], [1.96, 5.71, 25.11], [1.16, 4.19, 25.48], [1.72, 0.18, 25.64], [1.4, 3.69, 27.11], [3.99, 9.01, 6.74], [2.02, 11.11, 7.44], [1.49, 7.06, 8.83], [4.78, 12.87, 8.03], [3.07, 9.74, 7.89], [2.28, 13.89, 8.58], [1.46, 12.34, 8.48], [1.93, 8.7, 8.89], [3.87, 10.43, 9.37], [1.43, 11.88, 10.19], [4.27, 13.8, 10.79], [3.62, 9.83, 10.96], [4.47, 8.3, 11.26], [0.34, 12.36, 11.43], [2.04, 9.54, 11.65], [1.15, 8.08, 11.85], [4.19, 11.13, 12.0], [1.3, 12.86, 12.78], [1.3, 7.54, 13.49], [4.19, 9.28, 14.28], [1.1, 12.38, 14.46], [1.91, 10.85, 14.75], [0.26, 7.95, 14.84], [4.37, 12.13, 14.94], [3.56, 10.6, 15.23], [1.73, 13.71, 15.4], [1.3, 8.36, 16.19], [3.76, 10.12, 16.9], [1.73, 11.85, 17.69], [1.1, 7.87, 17.86], [4.37, 13.42, 18.15], [2.73, 10.52, 18.25], [4.37, 7.62, 18.34], [1.1, 13.17, 18.63], [1.73, 9.2, 18.81], [3.76, 10.93, 19.59], [1.3, 12.69, 20.3], [1.75, 7.35, 21.1], [3.57, 10.43, 21.26], [4.38, 8.92, 21.56], [0.27, 13.08, 21.66], [1.91, 10.19, 21.73], [1.11, 8.67, 22.04], [4.2, 11.76, 22.21], [1.28, 13.48, 23.03], [1.31, 8.21, 23.71], [4.21, 9.91, 24.58], [1.1, 13.01, 24.7], [1.92, 11.5, 25.01], [0.34, 8.6, 25.1], [4.39, 12.74, 25.23], [3.56, 11.22, 25.49], [4.25, 7.26, 25.62], [1.36, 9.02, 26.41], [1.89, 4.07, 46.83], [1.04, 10.55, 47.02], [1.8, 1.26, 46.28], [4.29, 8.45, 46.32], [3.74, 12.43, 44.96], [1.14, 5.15, 45.72], [1.88, 6.65, 45.67], [4.55, 13.89, 45.68], [2.3, 2.83, 45.48], [0.31, 9.77, 45.83], [4.42, 5.47, 45.86], [2.0, 12.73, 45.36], [1.22, 0.05, 45.29], [3.63, 7.1, 45.35], [4.12, 10.73, 44.87], [1.31, 4.03, 44.41], [1.31, 9.23, 44.52], [3.64, 2.37, 44.29], [1.36, 0.61, 43.7], [3.81, 7.57, 43.57], [4.15, 12.87, 42.94], [1.79, 5.92, 42.81], [1.1, 9.74, 42.81], [3.51, 2.77, 42.63], [4.26, 4.23, 42.32], [1.96, 11.4, 42.42], [0.31, 0.16, 42.29], [2.78, 7.17, 42.3], [1.94, 2.87, 42.05], [4.37, 10.16, 42.13], [3.55, 11.59, 41.91], [1.1, 4.51, 41.91], [1.76, 8.39, 41.75], [4.18, 1.5, 41.73], [3.79, 6.77, 41.02], [1.35, 13.91, 40.87], [3.81, 12.03, 40.3], [1.32, 5.01, 40.15], [1.72, 10.28, 39.44], [4.23, 3.38, 39.42], [3.56, 7.27, 39.26], [1.08, 0.18, 39.26], [1.84, 1.66, 38.95], [4.39, 8.86, 38.87], [2.73, 11.7, 38.86], [0.3, 4.62, 38.86], [4.39, 0.38, 38.84], [1.83, 7.58, 38.76], [1.08, 9.06, 38.46], [3.56, 1.98, 38.46], [4.22, 5.86, 38.3], [1.71, 13.12, 38.28], [1.32, 4.24, 37.57], [3.81, 11.37, 37.42], [1.35, 9.49, 36.85], [3.79, 2.48, 36.7], [4.18, 7.74, 35.99], [1.77, 0.84, 35.97], [1.1, 4.73, 35.81], [3.55, 11.81, 35.81], [4.3, 13.28, 35.5], [1.92, 6.33, 35.42], [0.26, 9.17, 35.41], [2.77, 2.09, 35.41], [1.92, 12.0, 35.39], [4.3, 5.05, 35.31], [3.55, 6.52, 35.01], [1.1, 13.6, 35.01], [1.76, 3.32, 34.85], [4.18, 10.59, 34.83], [3.79, 1.7, 34.12], [1.35, 8.84, 33.97], [3.81, 6.95, 33.4], [1.32, 14.1, 33.25], [1.72, 5.2, 32.54], [4.23, 12.47, 32.52], [3.56, 2.21, 32.37], [1.12, 9.28, 32.36], [1.86, 10.77, 32.06], [4.4, 3.79, 31.98], [2.75, 6.61, 31.95], [0.29, 13.72, 31.97], [4.43, 9.48, 31.93], [1.83, 2.48, 31.88], [1.09, 3.97, 31.58], [3.59, 11.06, 31.55], [4.27, 0.82, 31.41], [1.74, 8.04, 31.41], [1.27, 13.28, 30.67], [3.84, 6.27, 30.54], [1.35, 4.43, 29.98], [3.76, 11.6, 29.79], [4.17, 2.68, 29.03], [1.8, 9.88, 29.1], [1.07, 13.82, 28.93], [3.6, 6.72, 28.93], [4.33, 8.21, 28.63], [1.93, 1.24, 28.56], [0.35, 4.08, 28.5], [2.72, 11.17, 28.54], [1.97, 6.89, 28.55], [4.3, 14.12, 28.35], [3.53, 1.45, 28.12], [1.14, 8.47, 28.1], [1.75, 12.42, 27.97], [4.22, 5.49, 27.97], [3.73, 10.77, 27.22], [3.73, 1.88, 26.47]], "relaxed_positions_A": [[1.52, 1.93, 6.74], [4.48, 4.03, 7.44], [3.96, 14.14, 8.83], [2.32, 5.78, 8.03], [0.6, 2.66, 7.89], [4.75, 6.81, 8.58], [3.93, 5.26, 8.48], [4.39, 1.62, 8.89], [1.4, 3.35, 9.37], [3.9, 4.8, 10.19], [1.8, 6.72, 10.79], [1.16, 2.75, 10.96], [2.0, 1.22, 11.26], [2.81, 5.28, 11.43], [4.5, 2.46, 11.65], [3.62, 1.0, 11.85], [1.73, 4.05, 12.0], [3.76, 5.78, 12.78], [3.76, 0.46, 13.49], [1.73, 2.19, 14.28], [3.56, 5.3, 14.46], [4.37, 3.77, 14.75], [2.73, 0.87, 14.84], [1.91, 5.05, 14.94], [1.1, 3.52, 15.23], [4.19, 6.62, 15.4], [3.76, 1.27, 16.19], [1.3, 3.04, 16.9], [4.19, 4.77, 17.69], [3.56, 0.79, 17.86], [1.91, 6.34, 18.15], [0.26, 3.44, 18.25], [1.91, 0.54, 18.34], [3.56, 6.09, 18.63], [4.19, 2.12, 18.81], [1.3, 3.85, 19.59], [3.76, 5.61, 20.3], [4.21, 0.26, 21.13], [1.13, 3.37, 21.27], [1.94, 1.84, 21.57], [2.75, 6.02, 21.66], [4.41, 3.11, 21.78], [3.59, 1.59, 22.07], [1.75, 4.69, 22.21], [3.81, 6.41, 22.99], [3.77, 1.1, 23.75], [1.76, 2.85, 24.49], [3.62, 5.95, 24.67], [4.42, 4.42, 24.99], [2.7, 1.51, 25.06], [1.95, 5.71, 25.1], [1.16, 4.19, 25.47], [1.72, 0.18, 25.64], [1.4, 3.68, 27.09], [3.99, 9.01, 6.74], [2.02, 11.11, 7.44], [1.49, 7.06, 8.83], [4.78, 12.87, 8.03], [3.07, 9.74, 7.89], [2.28, 13.89, 8.58], [1.46, 12.34, 8.48], [1.93, 8.7, 8.89], [3.87, 10.43, 9.37], [1.43, 11.88, 10.19], [4.27, 13.8, 10.79], [3.62, 9.83, 10.96], [4.47, 8.3, 11.26], [0.34, 12.36, 11.43], [2.04, 9.54, 11.65], [1.15, 8.08, 11.85], [4.19, 11.13, 12.0], [1.3, 12.86, 12.78], [1.3, 7.54, 13.49], [4.19, 9.28, 14.28], [1.1, 12.38, 14.46], [1.91, 10.85, 14.75], [0.26, 7.95, 14.84], [4.37, 12.13, 14.94], [3.56, 10.6, 15.23], [1.73, 13.71, 15.4], [1.3, 8.36, 16.19], [3.76, 10.12, 16.9], [1.73, 11.85, 17.69], [1.1, 7.87, 17.86], [4.37, 13.42, 18.15], [2.73, 10.52, 18.25], [4.37, 7.62, 18.34], [1.1, 13.17, 18.63], [1.73, 9.2, 18.81], [3.76, 10.93, 19.59], [1.3, 12.69, 20.3], [1.75, 7.34, 21.1], [3.57, 10.44, 21.26], [4.38, 8.92, 21.55], [0.27, 13.08, 21.66], [1.91, 10.2, 21.73], [1.11, 8.67, 22.03], [4.2, 11.76, 22.21], [1.28, 13.48, 23.03], [1.32, 8.21, 23.7], [4.21, 9.91, 24.56], [1.09, 13.01, 24.7], [1.92, 11.49, 25.0], [0.34, 8.6, 25.09], [4.38, 12.75, 25.24], [3.56, 11.22, 25.48], [4.25, 7.27, 25.61], [1.37, 9.02, 26.4], [1.89, 4.08, 46.81], [1.04, 10.55, 47.0], [1.8, 1.26, 46.26], [4.29, 8.45, 46.3], [3.74, 12.43, 44.94], [1.14, 5.15, 45.7], [1.88, 6.65, 45.65], [4.55, 13.89, 45.66], [2.3, 2.83, 45.45], [0.31, 9.77, 45.81], [4.42, 5.48, 45.84], [2.0, 12.73, 45.34], [1.22, 0.05, 45.26], [3.63, 7.1, 45.33], [4.13, 10.73, 44.84], [1.31, 4.03, 44.39], [1.32, 9.24, 44.5], [3.64, 2.38, 44.27], [1.36, 0.62, 43.67], [3.81, 7.57, 43.55], [4.15, 12.87, 42.92], [1.8, 5.92, 42.79], [1.11, 9.74, 42.78], [3.51, 2.77, 42.61], [4.26, 4.23, 42.29], [1.96, 11.4, 42.4], [0.31, 0.16, 42.27], [2.78, 7.17, 42.28], [1.94, 2.87, 42.03], [4.37, 10.16, 42.1], [3.55, 11.59, 41.89], [1.1, 4.51, 41.89], [1.76, 8.39, 41.72], [4.18, 1.5, 41.71], [3.79, 6.77, 41.0], [1.35, 13.91, 40.85], [3.81, 12.03, 40.27], [1.32, 5.01, 40.13], [1.72, 10.28, 39.41], [4.23, 3.38, 39.4], [3.56, 7.27, 39.24], [1.08, 0.18, 39.23], [1.84, 1.66, 38.93], [4.39, 8.87, 38.85], [2.73, 11.7, 38.84], [0.3, 4.62, 38.84], [4.39, 0.38, 38.82], [1.84, 7.59, 38.74], [1.08, 9.06, 38.44], [3.57, 1.98, 38.44], [4.22, 5.86, 38.27], [1.71, 13.13, 38.26], [1.32, 4.24, 37.55], [3.81, 11.38, 37.4], [1.35, 9.49, 36.82], [3.79, 2.48, 36.68], [4.18, 7.74, 35.96], [1.77, 0.85, 35.95], [1.1, 4.73, 35.79], [3.55, 11.81, 35.78], [4.3, 13.28, 35.48], [1.92, 6.33, 35.4], [0.27, 9.17, 35.38], [2.77, 2.09, 35.39], [1.92, 12.0, 35.37], [4.3, 5.05, 35.29], [3.55, 6.52, 34.99], [1.1, 13.61, 34.99], [1.76, 3.32, 34.82], [4.18, 10.59, 34.81], [3.79, 1.7, 34.1], [1.35, 8.84, 33.95], [3.81, 6.96, 33.37], [1.32, 14.11, 33.23], [1.72, 5.21, 32.51], [4.23, 12.47, 32.5], [3.56, 2.21, 32.35], [1.12, 9.28, 32.34], [1.86, 10.77, 32.04], [4.4, 3.79, 31.97], [2.75, 6.61, 31.93], [0.3, 13.72, 31.95], [4.43, 9.48, 31.91], [1.82, 2.48, 31.86], [1.09, 3.97, 31.56], [3.59, 11.06, 31.53], [4.26, 0.82, 31.39], [1.73, 8.04, 31.39], [1.28, 13.29, 30.65], [3.84, 6.26, 30.52], [1.35, 4.42, 29.97], [3.76, 11.6, 29.77], [4.17, 2.69, 29.02], [1.79, 9.89, 29.09], [1.07, 13.82, 28.91], [3.6, 6.72, 28.91], [4.33, 8.21, 28.62], [1.92, 1.24, 28.55], [0.35, 4.08, 28.48], [2.72, 11.16, 28.52], [1.97, 6.89, 28.54], [4.29, 14.12, 28.34], [3.53, 1.45, 28.11], [1.14, 8.47, 28.1], [1.75, 12.42, 27.95], [4.21, 5.49, 27.96], [3.73, 10.76, 27.2], [3.73, 1.88, 26.46]], "largest_force_eV_per_A": 0.011}, "notes_on_the_results": {"warnings": ["Alone, the slab of GeO₂ has states deep in its gap, as a face that isn't fully reconstructed does. Its bare levels, the dipole and the work may therefore be far from a real surface's, and so may the line-up where the crystals hardly bond.", "The joined cell has rearranged, moving an atom of O in GeO₂ by 3.0 Å, and another search could end elsewhere.", "Alone, the slab of GeO₂ has rearranged, moving an atom of O by 2.0 Å. Its bare levels are that slab's, and the work is measured against it.", "Alone, the slab of GaAsO₄ has rearranged, moving an atom of O by 1.9 Å. Its bare levels are that slab's, and the work is measured against it.", "The joined cell is the search's own, and wasn't started again from the lower bare slabs, so it may not be the lowest. A lower one would have a higher work, and could have another line-up and dipole.", "The comparison with measurements had each search's own bare slabs and joined cell, so it doesn't test a work that is found this way."]}, "run_times": ["structure search with the learned potential PET-MAD and D3 (216 atoms): 810 s on 16 vCPUs (AMD EPYC).", "r²SCAN+rVV10 potentials and edges of a bulk crystal in our DFT code, 2 runs (9 to 18 atoms): 4 to 16 s each on 16 vCPUs (AMD EPYC).", "HSE06 band edges of a bulk crystal in our DFT code, 2 runs (9 to 18 atoms): 9 to 16 s each on 16 vCPUs (AMD EPYC).", "r²SCAN+rVV10 relaxation of a slab in our DFT code, 3 runs (108 to 216 atoms): 102 to 1,057 s each on 16 vCPUs (AMD EPYC, Intel Xeon).", "r²SCAN+rVV10 single point of a slab in our DFT code, 3 runs (108 to 216 atoms): 38 to 182 s each on 16 vCPUs (AMD EPYC).", "r²SCAN+rVV10 single point of the table's slab in our DFT code (108 atoms): 56 s on 16 vCPUs (AMD EPYC).", "r²SCAN+rVV10 relaxation of the film that starts from the table's slab in our DFT code (108 atoms): 731 s on 16 vCPUs (Intel Xeon).", "r²SCAN+rVV10 single point of the film that starts from the table's slab in our DFT code (108 atoms): 89 s on 16 vCPUs (Intel Xeon).", "HSE06 band edges of GeO₂, at listed points and over the zone, in our DFT code (9 atoms): 12 s on 16 vCPUs (Intel Xeon).", "HSE06 band edges of GaAsO₄, at listed points and over the zone, in our DFT code (18 atoms): 21 s on 16 vCPUs (AMD EPYC)."]}